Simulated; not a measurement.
{"material": "Cmce KO(110) on 6H SiC(10-10)", "family": "junctions of semiconductors and insulators", "design": {"substrate": "SiC 6H", "film": "KO", "fit": 1}, "method": "One abrupt interface between two stoichiometric slabs in vacuum, at 0 K, with the film strained to the substrate. Indices are on the axes of each space group's standard setting. Each crystal was relaxed beforehand in r²SCAN+rVV10 in VASP. The learned potential PET-MAD ranked its faces and endings, and with D3 chose the arrangement, and but for magnetic metals and some other magnets set the film's thinning and inner displacements and each slab's far face, which DFT holds as they are. r²SCAN+rVV10 in our DFT code (PAW, 480 eV, dipole correction) relaxed up to 6 Å on each side of the interface, and the same atoms of each slab alone, for up to three pairs of endings. The values are those of the pair with the highest work of separation less the cost of its two cuts, which is the potential's less what the bare slabs gain in DFT. Band edges are those of the unstrained bulk crystals in HSE06, plus any spin–orbit shift from r²SCAN in VASP, lined up by the atoms' potentials in each slab's middle, and followed to the interface along any field there.", "check_against_measurements": {"summary": "The valence offsets were compared with published measurements on 103 pairs, whatever face was measured, and the conduction offsets on 40, many of them derived from measured gaps. They were 0.91 and 0.93 eV off (root mean square). Half of the valence offsets were within 0.38 eV, but 19 missed by over 1 eV, and the worst by 3.9 eV. Sorted afterwards, those with a face that is said to be made neutral by a partly filled plane, or with a warning of a field, did no better than predicting no change, and those with a gap of over 6 eV were about 1.2 eV off. The work and the dipole are unchecked. About a fifth of the library was added after this comparison: most of its magnets, ordered alloys and semimetals, every crystal of over 24 atoms, and those with Pr, Nd or a noble gas.", "properties": {"valence offset": {"bar": "missed, with a mean error in a change of 0.92 eV, against a bar of 0.35 and 1.76 for predicting no change", "least_change_taken_as_resolved": "0.95 eV"}, "conduction offset": {"bar": "missed, with a mean error in a change of 0.70 eV, against a bar of 0.35 and 1.42 for predicting no change", "least_change_taken_as_resolved": "0.95 eV"}}}, "warnings": ["Nothing tests how far the two crystals would react in time, or whether this interface could be grown. Other faces, endings or oxygen contents can give very different values."], "caution": "Some of these results are doubtful; see the notes after them.", "substrate": {"formula": "SiC", "space_group": "P6_3mc (6H)", "lattice_lengths_A": [3.074, 3.074, 15.086], "face": "(10-10)", "cells_in_the_ending": 1, "outer_planes_before_relaxing": "Si₂C₂, Si₂C₂ at 0.9 Å, Si₂C₂ at 1.8 Å, Si₂C₂ at 2.7 Å", "on_the_relaxed_bare_face": "each element's outermost atom lies at a depth of 0.0 Å for C and 0.1 Å for Si", "hse06_gap_eV": 2.91, "r2scan_rvv10_gap_without_spin_orbit_coupling_eV": 2.36, "spin_orbit_coupling_included": false, "bare_ionisation_energy_eV": 6.43, "bare_electron_affinity_eV": 3.51}, "film": {"formula": "KO", "space_group": "Cmce", "lattice_lengths_A": [6.664, 6.911, 6.423], "face": "(110)", "cells_in_the_ending": 1, "outer_planes_before_relaxing": "KO, KO at 0.9 Å, KO at 2.4 Å", "on_the_relaxed_bare_face": "each element's outermost atom lies at a depth of 0.0 Å for K and 0.1 Å for O", "note": "The lattice lengths are the unstrained crystal's, and the bare levels the strained film's.", "hse06_gap_eV": 4.24, "r2scan_rvv10_gap_without_spin_orbit_coupling_eV": 2.93, "spin_orbit_coupling_included": false, "bare_ionisation_energy_eV": 3.74, "bare_electron_affinity_eV": -0.5}, "fit": "3 cells of KO(110) on 2 of SiC(10-10), with [001] along [1-210], in 92.8 Å² and 264 atoms; the film is strained by +4.8% and −4.3% in the plane and −0.1% along its normal", "values": {"valence_offset_eV": -1.26, "conduction_offset_eV": 0.06, "work_of_separation_J_per_m2": 1.64, "shortest_distance_across_A": 1.73, "interface_dipole_eV": -3.95, "alignment": "between types I and II, as the two conduction edges are nearly level"}, "standard_errors": {}, "definitions": {"valence_offset_eV": "The film's valence edge less the substrate's.", "conduction_offset_eV": "The film's conduction edge less the substrate's.", "work_of_separation_J_per_m2": "The energy to part the interface into two relaxed slabs, with the film still strained.", "shortest_distance_across_A": "The shortest distance between an atom of the substrate and one of the film.", "interface_dipole_eV": "How far joining raises the film's levels against the substrate's, from where a common vacuum level puts them."}, "search": ["the learned potential PET-MAD, with D3's dispersion, relaxed 48 placings of 3 pairs of endings, and has a work of separation of 1.72 J/m² for this one", "SiC ends, before relaxing and in one cell of its face, in Si₂C₂, Si₂C₂ at 0.9 Å, Si₂C₂ at 1.8 Å, Si₂C₂ at 2.7 Å", "KO ends, before relaxing and in one cell of its face, in KO, KO at 0.9 Å, KO at 2.4 Å"], "other_endings": ["in the same DFT with SiC ending in SiC, Si₂C₂ at 0.9 Å, Si₂C₂ at 1.8 Å, Si₂C₂ at 2.7 Å (the cut goes through a plane of Si₂C₂, and leaves it partly filled, with SiC), which ranks 0.28 J/m² behind: valence offset −0.46 eV, conduction offset +0.86 eV, dipole −3.10 eV and work of separation 1.28 J/m², with a bare ionisation energy of 6.38 eV for SiC and O–Si nearest across (its joined cell's furthest atom, of O, moved 1.55 Å; less sure, for next to no gap in the joined cell, states deep in a bare slab's gap, a rearranged joined cell and an unsettled relaxation)", "in the same DFT with SiC ending in Si, SiC₂ at 0.9 Å, Si₂C₂ at 1.8 Å, Si₂C₂ at 2.7 Å (the cut goes through a plane of Si₂C₂, and leaves it partly filled, with Si), which ranks 0.49 J/m² behind: valence offset −0.32 eV, conduction offset +1.00 eV, dipole −2.73 eV and work of separation 1.44 J/m², with a bare ionisation energy of 6.15 eV for SiC and O–Si nearest across (its joined cell's furthest atom, of K, moved 2.20 Å; less sure, for a field in a slab, next to no gap in the joined cell, states deep in a bare slab's gap, a rearranged joined cell and the start of a reaction or of mixing)"], "bonding": "shortest distance across 1.73 Å (O–Si, the film's atom first); contacts within 1.17 times their covalent radii and 0.7 Å of both atoms' shortest: O–Si 3.2 per nm² at 1.73–1.76 Å, K–C 10.8 per nm² at 2.64–3.02 Å, K–Si 4.3 per nm² at 3.14–3.58 Å", "structure": {"cell_A": [[6.149, 0.0, 0.0], [0.0, 15.086, 0.0], [0.0, 0.0, 50.4]], "symbols": "Si Si C C Si Si C C Si Si C C Si Si C C Si Si C C Si Si C C Si Si C C Si Si C C Si Si C C Si Si C C Si Si C C Si Si C C Si Si C C Si Si C C Si Si C C Si Si C C Si Si C C Si Si C C Si Si C C Si Si C C Si Si C C Si Si C C Si Si C C Si Si C C Si Si C C Si Si C C Si Si C C Si Si C C Si Si C C Si Si C C Si Si C C Si Si C C Si Si C C Si Si C C Si Si C C Si Si C C Si Si C C Si Si C C Si Si C C Si Si C C Si Si C C Si Si C C K O O K K O O K K O O K K O O K K O O K K O O K K O O K K O O K K O O K K O O K K O O K K O O K K O O K K O O K K O O K K O O K K O O K K O O K K O O K K O O K K O O K K O O K K O O K K O O K", "substrate_atoms": 168, "positions_from_the_learned_potential_A": [[1.54, 5.04, 6.71], [1.53, 10.2, 6.98], [1.53, 6.83, 6.85], [1.54, 11.92, 6.74], [6.15, 0.13, 7.87], [6.14, 7.48, 7.54], [6.14, 9.38, 7.57], [0.0, 1.85, 7.75], [1.54, 12.54, 8.45], [1.54, 2.52, 8.45], [1.54, 14.41, 8.48], [1.54, 4.38, 8.52], [0.0, 5.03, 9.38], [6.15, 10.07, 9.41], [6.15, 6.91, 9.39], [6.15, 11.94, 9.39], [1.54, 0.03, 10.31], [1.54, 7.53, 10.26], [1.54, 9.43, 10.27], [1.54, 1.9, 10.3], [3.07, 12.57, 11.16], [3.07, 2.52, 11.16], [3.07, 14.45, 11.16], [3.07, 4.41, 11.17], [1.54, 5.03, 12.05], [1.54, 10.06, 12.05], [1.54, 6.92, 12.05], [1.54, 11.95, 12.05], [0.0, 0.0, 12.94], [0.0, 7.55, 12.94], [0.0, 9.44, 12.94], [0.0, 1.9, 12.94], [1.54, 12.57, 13.82], [1.54, 2.52, 13.82], [1.54, 14.46, 13.82], [1.54, 4.41, 13.82], [0.0, 5.03, 14.71], [0.0, 10.06, 14.71], [0.0, 6.92, 14.71], [0.0, 11.95, 14.71], [1.54, 0.0, 15.6], [1.54, 7.55, 15.6], [1.54, 9.44, 15.6], [1.54, 1.9, 15.6], [3.07, 12.57, 16.49], [3.07, 2.52, 16.49], [3.07, 14.46, 16.49], [3.07, 4.41, 16.49], [1.54, 5.03, 17.37], [1.54, 10.06, 17.37], [1.54, 6.92, 17.37], [1.54, 11.95, 17.37], [0.0, 0.0, 18.26], [0.0, 7.55, 18.26], [0.0, 9.44, 18.26], [0.0, 1.9, 18.26], [1.54, 12.57, 19.15], [1.54, 2.52, 19.15], [1.54, 14.46, 19.15], [1.54, 4.41, 19.15], [6.15, 5.02, 20.07], [0.01, 10.06, 20.05], [0.0, 6.91, 20.06], [0.0, 11.95, 20.05], [1.53, 15.08, 20.92], [1.53, 7.57, 20.93], [1.55, 9.45, 20.92], [1.52, 1.89, 20.92], [3.06, 12.56, 21.77], [3.06, 2.5, 21.78], [3.07, 14.43, 21.77], [3.08, 4.4, 21.69], [1.63, 5.02, 22.71], [1.53, 10.05, 22.76], [1.54, 6.9, 22.77], [1.54, 11.93, 22.72], [0.0, 15.07, 23.63], [0.01, 7.64, 23.61], [0.02, 9.4, 23.47], [6.13, 1.97, 23.64], [1.78, 12.7, 24.41], [1.59, 2.54, 24.43], [1.53, 14.47, 24.44], [2.3, 4.27, 24.29], [4.61, 5.04, 6.71], [4.61, 10.2, 6.98], [4.61, 6.83, 6.85], [4.61, 11.92, 6.74], [3.07, 0.13, 7.87], [3.07, 7.48, 7.54], [3.07, 9.38, 7.57], [3.08, 1.85, 7.75], [4.61, 12.54, 8.45], [4.61, 2.52, 8.45], [4.61, 14.41, 8.48], [4.61, 4.38, 8.52], [3.08, 5.03, 9.38], [3.07, 10.07, 9.41], [3.07, 6.91, 9.39], [3.07, 11.94, 9.39], [4.61, 0.03, 10.31], [4.61, 7.53, 10.26], [4.61, 9.43, 10.27], [4.61, 1.9, 10.3], [6.15, 12.57, 11.16], [6.15, 2.52, 11.16], [6.15, 14.45, 11.16], [0.0, 4.41, 11.17], [4.61, 5.03, 12.05], [4.61, 10.06, 12.05], [4.61, 6.92, 12.05], [4.61, 11.95, 12.05], [3.07, 0.0, 12.94], [3.07, 7.55, 12.94], [3.07, 9.44, 12.94], [3.07, 1.9, 12.94], [4.61, 12.57, 13.82], [4.61, 2.52, 13.82], [4.61, 14.46, 13.82], [4.61, 4.41, 13.82], [3.07, 5.03, 14.71], [3.07, 10.06, 14.71], [3.07, 6.92, 14.71], [3.07, 11.95, 14.71], [4.61, 0.0, 15.6], [4.61, 7.55, 15.6], [4.61, 9.44, 15.6], [4.61, 1.9, 15.6], [6.15, 12.57, 16.49], [6.15, 2.52, 16.49], [6.15, 14.46, 16.49], [6.15, 4.41, 16.49], [4.61, 5.03, 17.37], [4.61, 10.06, 17.37], [4.61, 6.92, 17.37], [4.61, 11.95, 17.37], [3.07, 0.0, 18.26], [3.07, 7.55, 18.26], [3.07, 9.44, 18.26], [3.07, 1.9, 18.26], [4.61, 12.57, 19.15], [4.61, 2.52, 19.15], [4.61, 14.46, 19.15], [4.61, 4.41, 19.15], [3.08, 5.04, 19.99], [3.08, 10.05, 20.04], [3.08, 6.92, 20.05], [3.07, 11.93, 20.02], [4.61, 15.08, 20.92], [4.62, 7.57, 20.93], [4.61, 9.44, 20.92], [4.61, 1.89, 20.93], [0.0, 12.59, 21.84], [6.14, 2.52, 21.83], [6.14, 14.48, 21.81], [6.15, 4.41, 21.92], [4.52, 5.02, 22.7], [4.65, 10.05, 22.74], [4.63, 6.89, 22.78], [4.62, 11.93, 22.69], [3.04, 15.01, 23.57], [3.08, 7.72, 23.32], [3.1, 9.44, 23.56], [3.02, 1.76, 23.54], [4.18, 12.73, 24.31], [4.47, 2.52, 24.37], [4.62, 14.45, 24.42], [3.73, 4.25, 24.26], [2.72, 3.66, 43.69], [3.57, 6.11, 43.55], [4.51, 5.22, 42.75], [5.59, 2.54, 42.82], [2.5, 5.99, 41.23], [1.45, 3.42, 41.33], [0.53, 2.59, 40.46], [5.66, 5.03, 40.4], [2.57, 3.38, 38.89], [3.62, 5.84, 38.88], [4.53, 4.99, 38.02], [5.58, 7.45, 38.01], [2.51, 5.8, 36.49], [1.44, 3.21, 36.51], [0.56, 7.43, 35.6], [5.64, 4.85, 35.62], [2.57, 3.19, 34.1], [3.62, 5.65, 34.09], [4.53, 4.81, 33.23], [5.58, 7.26, 33.22], [2.51, 5.62, 31.7], [1.44, 3.03, 31.72], [0.54, 7.25, 30.82], [5.68, 4.68, 30.88], [2.74, 3.02, 29.45], [3.71, 5.54, 29.24], [4.71, 4.71, 28.47], [5.62, 7.13, 28.45], [2.92, 5.44, 26.75], [1.82, 2.95, 27.12], [5.97, 7.08, 25.25], [6.11, 4.68, 26.15], [2.72, 13.72, 43.69], [3.57, 1.08, 43.55], [4.51, 0.19, 42.75], [5.59, 12.6, 42.82], [2.5, 0.96, 41.23], [1.45, 13.48, 41.33], [0.53, 12.65, 40.46], [5.66, 0.0, 40.4], [2.57, 13.43, 38.89], [3.62, 0.81, 38.88], [4.53, 15.05, 38.02], [5.58, 2.42, 38.01], [2.51, 0.77, 36.49], [1.44, 13.27, 36.51], [0.56, 2.4, 35.6], [5.64, 14.9, 35.62], [2.57, 13.25, 34.1], [3.62, 0.62, 34.09], [4.53, 14.86, 33.23], [5.58, 2.23, 33.22], [2.51, 0.59, 31.7], [1.44, 13.09, 31.72], [0.55, 2.23, 30.8], [5.67, 14.75, 30.92], [2.53, 13.01, 29.25], [3.65, 0.41, 29.33], [4.64, 14.65, 28.58], [5.68, 2.13, 28.39], [3.06, 0.51, 26.76], [1.4, 12.22, 26.99], [1.14, 2.18, 26.05], [0.08, 14.42, 26.7], [2.72, 8.69, 43.69], [3.57, 11.14, 43.55], [4.51, 10.25, 42.75], [5.59, 7.57, 42.82], [2.5, 11.02, 41.23], [1.45, 8.45, 41.33], [0.53, 7.62, 40.46], [5.66, 10.06, 40.4], [2.57, 8.41, 38.89], [3.62, 10.87, 38.88], [4.53, 10.02, 38.02], [5.58, 12.48, 38.01], [2.51, 10.83, 36.49], [1.44, 8.24, 36.51], [0.56, 12.46, 35.6], [5.64, 9.87, 35.62], [2.57, 8.22, 34.1], [3.62, 10.68, 34.09], [4.53, 9.83, 33.23], [5.58, 12.29, 33.22], [2.51, 10.64, 31.7], [1.44, 8.06, 31.72], [0.53, 12.27, 30.83], [5.62, 9.67, 30.86], [2.59, 7.99, 29.4], [3.54, 10.36, 29.27], [4.47, 9.54, 28.41], [5.43, 11.98, 28.59], [2.53, 9.95, 26.45], [0.96, 7.43, 26.18], [0.91, 11.84, 25.62], [5.57, 9.69, 26.04]], "relaxed_positions_A": [[1.54, 5.04, 6.71], [1.53, 10.2, 6.98], [1.53, 6.83, 6.85], [1.54, 11.92, 6.74], [6.15, 0.13, 7.87], [6.14, 7.48, 7.54], [6.14, 9.38, 7.57], [0.0, 1.85, 7.75], [1.54, 12.54, 8.45], [1.54, 2.52, 8.45], [1.54, 14.41, 8.48], [1.54, 4.38, 8.52], [0.0, 5.03, 9.38], [6.15, 10.07, 9.41], [6.15, 6.91, 9.39], [6.15, 11.94, 9.39], [1.54, 0.03, 10.31], [1.54, 7.53, 10.26], [1.54, 9.43, 10.27], [1.54, 1.9, 10.3], [3.07, 12.57, 11.16], [3.07, 2.52, 11.16], [3.07, 14.45, 11.16], [3.07, 4.41, 11.17], [1.54, 5.03, 12.05], [1.54, 10.06, 12.05], [1.54, 6.92, 12.05], [1.54, 11.95, 12.05], [0.0, 0.0, 12.94], [0.0, 7.55, 12.94], [0.0, 9.44, 12.94], [0.0, 1.9, 12.94], [1.54, 12.57, 13.82], [1.54, 2.52, 13.82], [1.54, 14.46, 13.82], [1.54, 4.41, 13.82], [0.0, 5.03, 14.71], [0.0, 10.06, 14.71], [0.0, 6.92, 14.71], [0.0, 11.95, 14.71], [1.54, 0.0, 15.6], [1.54, 7.55, 15.6], [1.54, 9.44, 15.6], [1.54, 1.9, 15.6], [3.07, 12.57, 16.49], [3.07, 2.52, 16.49], [3.07, 14.46, 16.49], [3.07, 4.41, 16.49], [1.54, 5.03, 17.37], [1.54, 10.06, 17.37], [1.54, 6.92, 17.37], [1.54, 11.95, 17.37], [0.0, 0.0, 18.26], [0.0, 7.55, 18.26], [0.0, 9.44, 18.26], [0.0, 1.9, 18.26], [1.54, 12.57, 19.15], [1.54, 2.52, 19.15], [1.54, 14.46, 19.15], [1.54, 4.41, 19.15], [6.15, 5.03, 20.08], [0.01, 10.06, 20.05], [0.01, 6.91, 20.06], [0.0, 11.95, 20.05], [1.53, 15.08, 20.93], [1.53, 7.57, 20.94], [1.55, 9.45, 20.92], [1.52, 1.89, 20.93], [3.05, 12.55, 21.78], [3.05, 2.53, 21.79], [3.07, 14.43, 21.79], [3.07, 4.41, 21.71], [1.63, 5.0, 22.74], [1.53, 10.04, 22.75], [1.53, 6.89, 22.78], [1.52, 11.92, 22.72], [0.0, 15.05, 23.63], [0.01, 7.63, 23.61], [0.02, 9.41, 23.51], [6.12, 1.93, 23.64], [1.76, 12.67, 24.42], [1.56, 2.57, 24.43], [1.52, 14.44, 24.47], [2.25, 4.27, 24.34], [4.61, 5.04, 6.71], [4.61, 10.2, 6.98], [4.61, 6.83, 6.85], [4.61, 11.92, 6.74], [3.07, 0.13, 7.87], [3.07, 7.48, 7.54], [3.07, 9.38, 7.57], [3.08, 1.85, 7.75], [4.61, 12.54, 8.45], [4.61, 2.52, 8.45], [4.61, 14.41, 8.48], [4.61, 4.38, 8.52], [3.08, 5.03, 9.38], [3.07, 10.07, 9.41], [3.07, 6.91, 9.39], [3.07, 11.94, 9.39], [4.61, 0.03, 10.31], [4.61, 7.53, 10.26], [4.61, 9.43, 10.27], [4.61, 1.9, 10.3], [6.15, 12.57, 11.16], [6.15, 2.52, 11.16], [6.15, 14.45, 11.16], [0.0, 4.41, 11.17], [4.61, 5.03, 12.05], [4.61, 10.06, 12.05], [4.61, 6.92, 12.05], [4.61, 11.95, 12.05], [3.07, 0.0, 12.94], [3.07, 7.55, 12.94], [3.07, 9.44, 12.94], [3.07, 1.9, 12.94], [4.61, 12.57, 13.82], [4.61, 2.52, 13.82], [4.61, 14.46, 13.82], [4.61, 4.41, 13.82], [3.07, 5.03, 14.71], [3.07, 10.06, 14.71], [3.07, 6.92, 14.71], [3.07, 11.95, 14.71], [4.61, 0.0, 15.6], [4.61, 7.55, 15.6], [4.61, 9.44, 15.6], [4.61, 1.9, 15.6], [6.15, 12.57, 16.49], [6.15, 2.52, 16.49], [6.15, 14.46, 16.49], [6.15, 4.41, 16.49], [4.61, 5.03, 17.37], [4.61, 10.06, 17.37], [4.61, 6.92, 17.37], [4.61, 11.95, 17.37], [3.07, 0.0, 18.26], [3.07, 7.55, 18.26], [3.07, 9.44, 18.26], [3.07, 1.9, 18.26], [4.61, 12.57, 19.15], [4.61, 2.52, 19.15], [4.61, 14.46, 19.15], [4.61, 4.41, 19.15], [3.08, 5.04, 20.0], [3.08, 10.05, 20.04], [3.08, 6.92, 20.06], [3.07, 11.93, 20.02], [4.6, 15.08, 20.93], [4.63, 7.57, 20.93], [4.61, 9.44, 20.92], [4.6, 1.89, 20.94], [-0.0, 12.58, 21.84], [6.14, 2.53, 21.82], [6.14, 14.47, 21.82], [6.15, 4.41, 21.92], [4.53, 5.01, 22.73], [4.65, 10.03, 22.74], [4.63, 6.89, 22.78], [4.62, 11.91, 22.69], [3.02, 14.99, 23.61], [3.08, 7.69, 23.33], [3.1, 9.42, 23.54], [2.99, 1.73, 23.59], [4.17, 12.72, 24.29], [4.47, 2.6, 24.15], [4.61, 14.43, 24.46], [3.8, 4.27, 24.32], [2.69, 3.7, 43.68], [3.55, 6.14, 43.55], [4.48, 5.25, 42.75], [5.56, 2.57, 42.82], [2.48, 6.03, 41.23], [1.43, 3.45, 41.33], [0.51, 2.62, 40.46], [5.63, 5.06, 40.39], [2.54, 3.41, 38.89], [3.59, 5.87, 38.88], [4.51, 5.02, 38.02], [5.55, 7.48, 38.0], [2.49, 5.83, 36.49], [1.42, 3.25, 36.51], [0.54, 7.46, 35.6], [5.61, 4.88, 35.61], [2.54, 3.23, 34.1], [3.59, 5.69, 34.09], [4.51, 4.84, 33.23], [5.55, 7.3, 33.21], [2.49, 5.65, 31.7], [1.42, 3.06, 31.72], [0.51, 7.27, 30.83], [5.66, 4.71, 30.87], [2.7, 3.07, 29.42], [3.68, 5.57, 29.27], [4.66, 4.72, 28.51], [5.57, 7.14, 28.41], [2.96, 5.55, 26.65], [1.79, 2.89, 27.15], [5.96, 7.11, 25.28], [6.15, 4.73, 26.16], [2.69, 13.75, 43.68], [3.55, 1.11, 43.55], [4.48, 0.22, 42.75], [5.56, 12.63, 42.82], [2.48, 1.0, 41.23], [1.43, 13.51, 41.33], [0.51, 12.68, 40.46], [5.63, 0.03, 40.39], [2.54, 13.47, 38.89], [3.59, 0.84, 38.88], [4.51, 15.08, 38.02], [5.55, 2.45, 38.0], [2.49, 0.8, 36.49], [1.42, 13.3, 36.51], [0.54, 2.43, 35.6], [5.61, 14.94, 35.61], [2.54, 13.28, 34.1], [3.59, 0.66, 34.09], [4.51, 14.9, 33.23], [5.55, 2.27, 33.21], [2.49, 0.62, 31.7], [1.42, 13.12, 31.72], [0.53, 2.26, 30.82], [5.65, 14.78, 30.9], [2.48, 13.02, 29.21], [3.63, 0.43, 29.36], [4.6, 14.68, 28.58], [5.64, 2.17, 28.38], [3.04, 0.56, 26.73], [1.4, 12.18, 27.02], [1.05, 2.19, 26.07], [0.07, 14.43, 26.71], [2.69, 8.73, 43.68], [3.55, 11.17, 43.55], [4.48, 10.28, 42.75], [5.56, 7.6, 42.82], [2.48, 11.05, 41.23], [1.43, 8.48, 41.33], [0.51, 7.65, 40.46], [5.63, 10.09, 40.39], [2.54, 8.44, 38.89], [3.59, 10.9, 38.88], [4.51, 10.05, 38.02], [5.55, 12.51, 38.0], [2.49, 10.86, 36.49], [1.42, 8.27, 36.51], [0.54, 12.49, 35.6], [5.61, 9.91, 35.61], [2.54, 8.25, 34.1], [3.59, 10.71, 34.09], [4.51, 9.87, 33.23], [5.55, 12.32, 33.21], [2.49, 10.68, 31.7], [1.42, 8.09, 31.72], [0.51, 12.3, 30.84], [5.61, 9.7, 30.84], [2.53, 7.99, 29.37], [3.52, 10.35, 29.34], [4.41, 9.56, 28.43], [5.37, 11.99, 28.54], [2.42, 9.85, 26.38], [0.93, 7.49, 26.21], [0.9, 11.81, 25.65], [5.48, 9.68, 26.04]], "largest_force_eV_per_A": 0.021}, "notes_on_the_results": {"warnings": ["The slab of SiC carries a field, by which its levels are put 0.13 eV lower at the interface than in its middle. The values are less sure for that.", "Alone, the slab of SiC has states deep in its gap, as a face that isn't fully reconstructed does. Its bare levels, the dipole and the work may therefore be far from a real surface's, and so may the line-up where the crystals hardly bond.", "The joined cell has next to no gap in r²SCAN, so the offsets depend on how the states there are filled."]}, "run_times": ["structure search with the learned potential PET-MAD and D3 (264 atoms): 1,567 s on 16 vCPUs (AMD EPYC).", "r²SCAN+rVV10 potentials and edges of a bulk crystal in our DFT code, 2 runs (8 to 12 atoms): 4 to 10 s each on 16 vCPUs (AMD EPYC).", "HSE06 band edges of a bulk crystal in our DFT code, 2 runs (8 to 12 atoms): 7 to 13 s each on 16 vCPUs (AMD EPYC, Intel Xeon).", "r²SCAN+rVV10 relaxation of a slab in our DFT code, 10 runs (96 to 264 atoms): 236 to 3,783 s each on 16 vCPUs (AMD EPYC, Intel Xeon).", "r²SCAN+rVV10 single point of a slab in our DFT code, 7 runs (96 to 264 atoms): 61 to 629 s each on 16 vCPUs (AMD EPYC, Intel Xeon)."]}